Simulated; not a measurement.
{"material": "I-42m Cu₂HgGeS₄(110) on Pn-3m SiC₂N₄(110)", "family": "junctions of semiconductors and insulators", "design": {"substrate": "SiC2N4", "film": "Cu2HgGeS4", "fit": 1}, "method": "One abrupt interface between two stoichiometric slabs in vacuum, at 0 K, with the film strained to the substrate. Indices are on the axes of each space group's standard setting. Each crystal was relaxed beforehand in r²SCAN+rVV10 in VASP. The learned potential PET-MAD ranked its faces and endings, and with D3 chose the arrangement, and but for magnetic metals and some other magnets set the film's thinning and inner displacements and each slab's far face, which DFT holds as they are. r²SCAN+rVV10 in our DFT code (PAW, 480 eV, dipole correction) relaxed up to 6 Å on each side of the interface, and the same atoms of each slab alone, for up to three pairs of endings. The values are those of the pair with the highest work of separation less the cost of its two cuts, which is the potential's less what the bare slabs gain in DFT. Band edges are those of the unstrained bulk crystals in HSE06, plus any spin–orbit shift from r²SCAN in VASP, lined up by the atoms' potentials in each slab's middle, and followed to the interface along any field there.", "check_against_measurements": {"summary": "The valence offsets were compared with published measurements on 103 pairs, whatever face was measured, and the conduction offsets on 40, many of them derived from measured gaps. They were 0.91 and 0.93 eV off (root mean square). Half of the valence offsets were within 0.38 eV, but 19 missed by over 1 eV, and the worst by 3.9 eV. Sorted afterwards, those with a face that is said to be made neutral by a partly filled plane, or with a warning of a field, did no better than predicting no change, and those with a gap of over 6 eV were about 1.2 eV off. The work and the dipole are unchecked. About a fifth of the library was added after this comparison: most of its magnets, ordered alloys and semimetals, every crystal of over 24 atoms, and those with Pr, Nd or a noble gas.", "properties": {"valence offset": {"bar": "missed, with a mean error in a change of 0.92 eV, against a bar of 0.35 and 1.76 for predicting no change", "least_change_taken_as_resolved": "0.95 eV"}, "conduction offset": {"bar": "missed, with a mean error in a change of 0.70 eV, against a bar of 0.35 and 1.42 for predicting no change", "least_change_taken_as_resolved": "0.95 eV"}}}, "known_limit": "Our DFT code often warns that a k-mesh, which is shifted off Γ, lacks the crystal's symmetry. For 107 bulk crystals with that warning, the HSE06 gaps were within 0.1 eV of VASP's. Its effect on the slabs is untested.", "warnings": ["Spin–orbit coupling may close or invert Cu₂HgGeS₄'s gap, which these edges don't allow for, so they may be out by a few tenths of an eV.", "Nothing tests how far the two crystals would react in time, or whether this interface could be grown. Other faces, endings or oxygen contents can give very different values."], "caution": "Some of these results are doubtful; see the notes after them.", "substrate": {"formula": "SiC2N4", "space_group": "Pn-3m", "lattice_lengths_A": [6.639, 6.639, 6.639], "face": "(110)", "cells_in_the_ending": 1, "outer_planes_before_relaxing": "N, C at 1.0 Å, N at 2.0 Å (the cut goes through a plane of N₂, and leaves it partly filled, with N)", "on_the_relaxed_bare_face": "each element's outermost atom lies at a depth of 0.0 Å for N, 0.0 Å for C and 0.7 Å for Si", "hse06_gap_eV": 5.56, "r2scan_rvv10_gap_without_spin_orbit_coupling_eV": 4.79, "spin_orbit_coupling_included": false, "bare_ionisation_energy_eV": 7.87, "bare_electron_affinity_eV": 2.31}, "film": {"formula": "Cu2HgGeS4", "space_group": "I-42m", "lattice_lengths_A": [5.491, 5.491, 10.44], "face": "(110)", "cells_in_the_ending": 1, "outer_planes_before_relaxing": "CuS, HgGeS₂ at 1.9 Å (the cut goes through a plane of Cu₂S₂, and leaves it partly filled, with CuS)", "on_the_relaxed_bare_face": "each element's outermost atom lies at a depth of 0.0 Å for S, 0.8 Å for Cu, 1.9 Å for Ge and 2.4 Å for Hg", "note": "The lattice lengths are the unstrained crystal's, and the bare levels the strained film's.", "hse06_gap_eV": 1.08, "r2scan_rvv10_gap_without_spin_orbit_coupling_eV": 0.31, "spin_orbit_coupling_included": true, "bare_ionisation_energy_eV": 6.11, "bare_electron_affinity_eV": 5.03}, "fit": "3 cells of Cu₂HgGeS₄(110) on 2 of SiC₂N₄(110), with [1-11] along [001], in 124.7 Å² and 256 atoms; the film is strained by +3.9% and −1.3% in the plane and −1.4% along its normal", "values": {"valence_offset_eV": 2.79, "conduction_offset_eV": -1.69, "work_of_separation_J_per_m2": 0.41, "shortest_distance_across_A": 1.88, "interface_dipole_eV": 1.03, "alignment": "straddling (type I), with the lower conduction edge in Cu₂HgGeS₄ and the higher valence edge in Cu₂HgGeS₄"}, "standard_errors": {}, "definitions": {"valence_offset_eV": "The film's valence edge less the substrate's.", "conduction_offset_eV": "The film's conduction edge less the substrate's.", "work_of_separation_J_per_m2": "The energy to part the interface into two relaxed slabs, with the film still strained.", "shortest_distance_across_A": "The shortest distance between an atom of the substrate and one of the film.", "interface_dipole_eV": "How far joining raises the film's levels against the substrate's, from where a common vacuum level puts them."}, "search": ["the learned potential PET-MAD, with D3's dispersion, relaxed 32 placings, and has a work of separation of 0.33 J/m² for this one", "SiC₂N₄ ends, before relaxing and in one cell of its face, in N, C at 1.0 Å, N at 2.0 Å (the cut goes through a plane of N₂, and leaves it partly filled, with N)", "Cu₂HgGeS₄ ends, before relaxing and in one cell of its face, in CuS, HgGeS₂ at 1.9 Å (the cut goes through a plane of Cu₂S₂, and leaves it partly filled, with CuS)"], "other_endings": [], "bonding": "shortest distance across 1.88 Å (Cu–N, the film's atom first); contacts within 1.17 times their covalent radii and 0.7 Å of both atoms' shortest: Cu–N 1.6 per nm² at 1.88–1.92 Å, S–Si 0.8 per nm² at 2.14 Å", "structure": {"cell_A": [[6.639, 0.0, 0.0], [0.0, 18.779, 0.0], [0.0, 0.0, 56.0]], "symbols": "N C N Si Si C C N N N N N N C C N N Si Si C C N N N N N N C C N N Si Si C C N N N N N N C C N N Si Si C C N N N N N C N N C N Si Si C C N N N N N N C C N N Si Si C C N N N N N N C C N N Si Si C C N N N N N N C C N N Si Si C C N N N N N C N Cu S Hg Ge S S S Cu Cu S Hg Ge S S S Cu Cu S Hg Ge S S S Cu Cu S Hg Ge S S S Cu Cu S Hg Ge S S S Cu Cu S Hg Ge S S S Cu Cu S Hg Ge S S S Cu Cu S Hg Ge S S S Cu Cu S Hg Ge S S S Cu Cu S Hg Ge S S S Cu Cu S Hg Ge S S S Cu Cu S Hg Ge S S S Cu Cu S Hg Ge S S S Cu Cu S Hg Ge S S S Cu Cu S Hg Ge S S S Cu Cu S Hg Ge S S S Cu Cu S Hg Ge S S S Cu Cu S Hg Ge S S S Cu", "substrate_atoms": 112, "positions_from_the_learned_potential_A": [[1.83, 4.97, 6.91], [1.46, 5.06, 8.03], [1.13, 5.14, 9.26], [6.59, 5.15, 10.36], [3.69, 0.44, 10.89], [4.73, 7.36, 10.49], [5.07, 2.67, 10.25], [3.88, 8.24, 10.73], [5.46, 6.46, 10.28], [4.66, 1.5, 10.14], [5.55, 3.74, 10.32], [2.43, 1.0, 11.79], [0.52, 5.23, 11.95], [1.7, 0.45, 12.61], [1.46, 4.98, 12.68], [0.97, 0.0, 13.42], [2.35, 4.69, 13.42], [0.0, 0.0, 14.79], [3.32, 4.69, 14.79], [4.98, 2.35, 14.79], [4.98, 7.04, 14.79], [4.29, 3.33, 14.79], [5.67, 1.37, 14.79], [4.29, 6.06, 14.79], [5.67, 8.02, 14.79], [2.35, 4.69, 16.15], [0.97, 0.0, 16.15], [1.66, 4.69, 17.13], [1.66, 0.0, 17.13], [0.97, 4.69, 18.12], [2.35, 0.0, 18.12], [0.0, 4.69, 19.48], [3.32, 0.0, 19.48], [4.98, 7.04, 19.48], [4.98, 2.35, 19.48], [4.29, 8.02, 19.48], [5.67, 6.06, 19.48], [4.29, 1.37, 19.48], [5.67, 3.33, 19.48], [2.28, 0.04, 20.83], [1.01, 4.72, 20.87], [1.12, 18.69, 21.13], [1.98, 5.13, 21.44], [6.59, 18.56, 21.44], [2.92, 5.59, 22.08], [5.8, 0.03, 22.92], [4.44, 5.49, 22.67], [5.15, 2.84, 22.98], [5.71, 7.93, 23.33], [5.11, 4.08, 23.09], [5.21, 1.67, 22.9], [5.1, 6.89, 23.08], [6.27, 8.95, 23.54], [0.27, 18.68, 24.16], [0.61, 17.94, 25.06], [3.81, 9.73, 26.06], [1.83, 14.36, 6.91], [1.46, 14.45, 8.03], [1.13, 14.53, 9.26], [6.59, 14.54, 10.36], [3.69, 9.83, 10.89], [4.73, 16.75, 10.49], [5.07, 12.06, 10.25], [3.88, 17.63, 10.73], [5.46, 15.85, 10.28], [4.66, 10.89, 10.14], [5.55, 13.13, 10.32], [2.43, 10.39, 11.79], [0.52, 14.62, 11.95], [1.7, 9.84, 12.61], [1.46, 14.37, 12.68], [0.97, 9.39, 13.42], [2.35, 14.08, 13.42], [0.0, 9.39, 14.79], [3.32, 14.08, 14.79], [4.98, 11.74, 14.79], [4.98, 16.43, 14.79], [4.29, 12.72, 14.79], [5.67, 10.76, 14.79], [4.29, 15.45, 14.79], [5.67, 17.41, 14.79], [2.35, 14.08, 16.15], [0.97, 9.39, 16.15], [1.66, 14.08, 17.13], [1.66, 9.39, 17.13], [0.97, 14.08, 18.12], [2.35, 9.39, 18.12], [0.0, 14.08, 19.48], [3.32, 9.39, 19.48], [4.98, 16.43, 19.48], [4.98, 11.74, 19.48], [4.29, 17.41, 19.48], [5.67, 15.45, 19.48], [4.29, 10.76, 19.48], [5.67, 12.72, 19.48], [2.34, 9.35, 20.87], [0.99, 14.1, 20.86], [1.67, 10.12, 21.51], [1.42, 14.09, 21.97], [0.99, 10.87, 22.19], [1.85, 14.08, 23.11], [0.51, 10.42, 23.77], [3.06, 14.26, 24.25], [5.2, 12.36, 24.2], [4.1, 16.78, 23.71], [4.33, 13.17, 24.03], [6.1, 11.58, 24.4], [3.67, 15.83, 24.31], [4.49, 17.75, 23.11], [1.83, 10.2, 24.73], [2.81, 9.99, 25.42], [1.11, 17.22, 25.91], [4.57, 16.68, 48.26], [6.5, 16.46, 49.09], [3.41, 13.97, 46.72], [0.74, 17.12, 47.23], [2.92, 16.45, 46.95], [5.59, 13.07, 47.22], [6.29, 16.28, 45.39], [6.27, 13.96, 45.23], [1.97, 10.87, 45.13], [1.79, 13.14, 44.98], [0.79, 17.1, 43.26], [3.01, 13.97, 43.26], [5.2, 13.4, 43.26], [3.2, 16.23, 43.26], [1.82, 13.13, 41.53], [4.12, 17.1, 41.34], [6.33, 13.98, 41.34], [6.25, 16.26, 41.16], [3.01, 13.97, 39.43], [0.8, 17.1, 39.43], [2.98, 16.53, 39.43], [5.42, 13.1, 39.43], [6.25, 16.26, 37.7], [6.33, 13.97, 37.51], [4.11, 17.1, 37.51], [1.82, 13.13, 37.33], [0.79, 17.1, 35.6], [3.01, 13.97, 35.6], [5.2, 13.4, 35.6], [3.2, 16.23, 35.6], [1.82, 13.13, 33.87], [4.12, 17.1, 33.69], [6.33, 13.98, 33.68], [6.25, 16.26, 33.5], [3.01, 13.97, 31.77], [0.8, 17.1, 31.77], [2.98, 16.53, 31.77], [5.42, 13.1, 31.77], [6.2, 16.19, 30.07], [6.41, 13.89, 29.85], [1.86, 10.81, 29.81], [1.91, 13.13, 29.59], [0.46, 16.82, 27.93], [3.16, 14.2, 28.0], [5.2, 13.24, 27.98], [3.29, 16.35, 27.98], [2.1, 13.51, 26.06], [0.13, 14.0, 26.75], [2.35, 10.42, 48.26], [4.29, 10.2, 49.09], [1.2, 7.71, 46.72], [5.16, 10.86, 47.23], [0.7, 10.19, 46.95], [3.38, 6.81, 47.22], [4.08, 10.02, 45.39], [4.06, 7.7, 45.23], [6.4, 4.61, 45.13], [6.22, 6.88, 44.98], [5.22, 10.84, 43.26], [0.8, 7.71, 43.26], [2.98, 7.14, 43.26], [0.99, 9.97, 43.26], [6.25, 6.87, 41.53], [1.9, 10.84, 41.34], [4.11, 7.72, 41.34], [4.03, 10.0, 41.16], [0.79, 7.71, 39.43], [5.23, 10.84, 39.43], [0.77, 10.27, 39.43], [3.2, 6.84, 39.43], [4.03, 10.0, 37.7], [4.12, 7.71, 37.51], [1.9, 10.85, 37.51], [6.25, 6.87, 37.33], [5.22, 10.84, 35.6], [0.8, 7.71, 35.6], [2.98, 7.14, 35.6], [0.99, 9.97, 35.6], [6.25, 6.87, 33.87], [1.9, 10.84, 33.69], [4.11, 7.72, 33.68], [4.03, 10.0, 33.5], [0.79, 7.71, 31.77], [5.23, 10.84, 31.77], [0.77, 10.27, 31.77], [3.2, 6.84, 31.77], [4.0, 10.03, 30.04], [4.1, 7.74, 29.85], [6.29, 4.54, 29.8], [6.22, 6.85, 29.75], [5.12, 10.61, 27.72], [0.68, 7.7, 27.93], [2.9, 7.11, 27.98], [0.87, 9.93, 27.98], [6.27, 6.85, 26.25], [4.47, 7.99, 26.59], [0.14, 4.16, 48.26], [2.07, 3.94, 49.09], [5.62, 1.45, 46.72], [2.95, 4.6, 47.23], [5.13, 3.93, 46.95], [1.17, 0.55, 47.22], [1.86, 3.76, 45.39], [1.84, 1.44, 45.23], [4.18, 17.13, 45.13], [4.01, 0.62, 44.98], [3.01, 4.58, 43.26], [5.23, 1.46, 43.26], [0.77, 0.88, 43.26], [5.42, 3.71, 43.26], [4.03, 0.61, 41.53], [6.33, 4.58, 41.34], [1.9, 1.46, 41.34], [1.82, 3.74, 41.16], [5.22, 1.45, 39.43], [3.01, 4.58, 39.43], [5.2, 4.01, 39.43], [0.99, 0.58, 39.43], [1.82, 3.74, 37.7], [1.9, 1.45, 37.51], [6.33, 4.59, 37.51], [4.03, 0.61, 37.33], [3.01, 4.58, 35.6], [5.23, 1.46, 35.6], [0.77, 0.88, 35.6], [5.42, 3.71, 35.6], [4.03, 0.61, 33.87], [6.33, 4.58, 33.69], [1.9, 1.46, 33.68], [1.82, 3.74, 33.5], [5.22, 1.45, 31.77], [3.01, 4.58, 31.77], [5.2, 4.01, 31.77], [0.99, 0.58, 31.77], [1.83, 3.77, 30.03], [1.95, 1.51, 29.91], [4.1, 17.17, 29.9], [4.06, 0.66, 29.7], [3.46, 4.7, 28.24], [5.26, 1.41, 27.89], [0.77, 0.79, 28.13], [5.59, 3.64, 27.81], [4.29, 0.7, 26.09], [2.34, 0.01, 26.66]], "relaxed_positions_A": [[1.83, 4.97, 6.91], [1.46, 5.06, 8.03], [1.13, 5.14, 9.26], [6.59, 5.15, 10.36], [3.69, 0.44, 10.89], [4.73, 7.36, 10.49], [5.07, 2.67, 10.25], [3.88, 8.24, 10.73], [5.46, 6.46, 10.28], [4.66, 1.5, 10.14], [5.55, 3.74, 10.32], [2.43, 1.0, 11.79], [0.52, 5.23, 11.95], [1.7, 0.45, 12.61], [1.46, 4.98, 12.68], [0.97, 0.0, 13.42], [2.35, 4.69, 13.42], [0.0, 0.0, 14.79], [3.32, 4.69, 14.79], [4.98, 2.35, 14.79], [4.98, 7.04, 14.79], [4.29, 3.33, 14.79], [5.67, 1.37, 14.79], [4.29, 6.06, 14.79], [5.67, 8.02, 14.79], [2.35, 4.69, 16.15], [0.97, 0.0, 16.15], [1.66, 4.69, 17.13], [1.66, 0.0, 17.13], [0.97, 4.69, 18.12], [2.35, 0.0, 18.12], [0.0, 4.69, 19.48], [3.32, 0.0, 19.48], [4.98, 7.04, 19.48], [4.98, 2.35, 19.48], [4.29, 8.02, 19.48], [5.67, 6.06, 19.48], [4.29, 1.37, 19.48], [5.67, 3.33, 19.48], [2.3, 0.04, 20.82], [1.0, 4.72, 20.86], [1.18, 18.65, 21.25], [2.0, 5.04, 21.45], [6.7, 18.48, 21.67], [2.98, 5.38, 22.07], [5.9, -0.13, 23.17], [4.46, 5.36, 22.78], [5.29, 2.72, 23.14], [5.67, 7.87, 23.32], [5.16, 3.95, 23.15], [5.46, 1.55, 23.13], [5.16, 6.78, 23.03], [6.13, 8.93, 23.53], [0.32, 18.3, 24.42], [0.17, 17.29, 25.15], [3.77, 9.85, 25.95], [1.83, 14.36, 6.91], [1.46, 14.45, 8.03], [1.13, 14.53, 9.26], [6.59, 14.54, 10.36], [3.69, 9.83, 10.89], [4.73, 16.75, 10.49], [5.07, 12.06, 10.25], [3.88, 17.63, 10.73], [5.46, 15.85, 10.28], [4.66, 10.89, 10.14], [5.55, 13.13, 10.32], [2.43, 10.39, 11.79], [0.52, 14.62, 11.95], [1.7, 9.84, 12.61], [1.46, 14.37, 12.68], [0.97, 9.39, 13.42], [2.35, 14.08, 13.42], [0.0, 9.39, 14.79], [3.32, 14.08, 14.79], [4.98, 11.74, 14.79], [4.98, 16.43, 14.79], [4.29, 12.72, 14.79], [5.67, 10.76, 14.79], [4.29, 15.45, 14.79], [5.67, 17.41, 14.79], [2.35, 14.08, 16.15], [0.97, 9.39, 16.15], [1.66, 14.08, 17.13], [1.66, 9.39, 17.13], [0.97, 14.08, 18.12], [2.35, 9.39, 18.12], [0.0, 14.08, 19.48], [3.32, 9.39, 19.48], [4.98, 16.43, 19.48], [4.98, 11.74, 19.48], [4.29, 17.41, 19.48], [5.67, 15.45, 19.48], [4.29, 10.76, 19.48], [5.67, 12.72, 19.48], [2.31, 9.34, 20.82], [0.99, 14.08, 20.83], [1.56, 10.07, 21.44], [1.45, 13.98, 21.94], [0.79, 10.75, 22.08], [1.92, 13.85, 23.04], [0.41, 10.39, 23.73], [2.98, 14.23, 24.32], [5.2, 12.46, 24.21], [3.95, 16.77, 23.72], [4.43, 13.38, 24.12], [6.02, 11.58, 24.32], [3.31, 15.89, 24.25], [4.51, 17.69, 23.15], [1.79, 10.17, 24.58], [2.77, 10.02, 25.3], [0.06, 16.35, 25.87], [4.55, 16.69, 48.17], [6.48, 16.47, 49.0], [3.4, 13.98, 46.63], [0.72, 17.12, 47.14], [2.9, 16.45, 46.86], [5.58, 13.07, 47.13], [6.27, 16.28, 45.3], [6.26, 13.96, 45.14], [1.96, 10.88, 45.04], [1.78, 13.15, 44.89], [0.78, 17.1, 43.17], [3.0, 13.98, 43.17], [5.18, 13.4, 43.17], [3.19, 16.23, 43.17], [1.8, 13.14, 41.44], [4.1, 17.11, 41.25], [6.31, 13.98, 41.25], [6.23, 16.27, 41.07], [2.99, 13.97, 39.34], [0.78, 17.11, 39.34], [2.97, 16.53, 39.34], [5.4, 13.1, 39.34], [6.23, 16.27, 37.61], [6.31, 13.98, 37.43], [4.1, 17.11, 37.42], [1.8, 13.14, 37.24], [0.78, 17.1, 35.51], [3.0, 13.98, 35.51], [5.18, 13.4, 35.51], [3.19, 16.23, 35.51], [1.8, 13.14, 33.78], [4.1, 17.11, 33.6], [6.31, 13.98, 33.6], [6.23, 16.27, 33.41], [2.99, 13.97, 31.68], [0.78, 17.11, 31.68], [2.97, 16.53, 31.68], [5.4, 13.1, 31.68], [6.21, 16.22, 29.98], [6.37, 13.91, 29.73], [1.84, 10.8, 29.74], [1.89, 13.14, 29.5], [1.03, 17.02, 28.11], [3.16, 14.11, 27.89], [5.27, 13.33, 27.76], [3.38, 16.3, 27.77], [1.95, 13.46, 26.03], [-0.05, 14.59, 26.54], [2.34, 10.43, 48.17], [4.27, 10.21, 49.0], [1.18, 7.72, 46.63], [5.15, 10.86, 47.14], [0.69, 10.19, 46.86], [3.36, 6.81, 47.13], [4.06, 10.02, 45.3], [4.04, 7.7, 45.14], [6.38, 4.62, 45.04], [6.2, 6.89, 44.89], [5.2, 10.84, 43.17], [0.78, 7.72, 43.17], [2.97, 7.14, 43.17], [0.97, 9.97, 43.17], [6.23, 6.88, 41.44], [1.89, 10.85, 41.25], [4.1, 7.72, 41.25], [4.02, 10.01, 41.07], [0.78, 7.71, 39.34], [5.21, 10.85, 39.34], [0.75, 10.27, 39.34], [3.19, 6.84, 39.34], [4.02, 10.01, 37.61], [4.1, 7.72, 37.43], [1.88, 10.85, 37.42], [6.23, 6.88, 37.24], [5.2, 10.84, 35.51], [0.78, 7.72, 35.51], [2.97, 7.14, 35.51], [0.97, 9.97, 35.51], [6.23, 6.88, 33.78], [1.89, 10.85, 33.6], [4.1, 7.72, 33.6], [4.02, 10.01, 33.41], [0.78, 7.71, 31.68], [5.21, 10.85, 31.68], [0.75, 10.27, 31.68], [3.19, 6.84, 31.68], [3.99, 10.02, 29.95], [4.08, 7.72, 29.73], [6.27, 4.56, 29.72], [6.21, 6.86, 29.66], [5.2, 10.71, 27.79], [0.68, 7.7, 27.87], [2.9, 7.16, 27.83], [0.92, 9.93, 27.86], [6.24, 6.87, 26.19], [4.51, 8.18, 26.53], [0.12, 4.17, 48.17], [2.06, 3.95, 49.0], [5.61, 1.46, 46.63], [2.93, 4.6, 47.14], [5.11, 3.93, 46.86], [1.15, 0.55, 47.13], [1.85, 3.76, 45.3], [1.83, 1.44, 45.14], [4.17, 17.13, 45.04], [3.99, 0.63, 44.89], [2.99, 4.58, 43.17], [5.21, 1.46, 43.17], [0.75, 0.88, 43.17], [5.4, 3.71, 43.17], [4.02, 0.62, 41.44], [6.31, 4.59, 41.25], [1.88, 1.46, 41.25], [1.8, 3.75, 41.07], [5.2, 1.45, 39.34], [3.0, 4.59, 39.34], [5.18, 4.01, 39.34], [0.97, 0.58, 39.34], [1.8, 3.75, 37.61], [1.89, 1.46, 37.43], [6.31, 4.59, 37.42], [4.02, 0.62, 37.24], [2.99, 4.58, 35.51], [5.21, 1.46, 35.51], [0.75, 0.88, 35.51], [5.4, 3.71, 35.51], [4.02, 0.62, 33.78], [6.31, 4.59, 33.6], [1.88, 1.46, 33.6], [1.8, 3.75, 33.41], [5.2, 1.45, 31.68], [3.0, 4.59, 31.68], [5.18, 4.01, 31.68], [0.97, 0.58, 31.68], [1.81, 3.78, 29.93], [1.91, 1.52, 29.79], [4.1, 17.13, 29.77], [4.0, 0.64, 29.6], [3.41, 4.78, 28.21], [5.07, 1.48, 27.79], [0.58, 0.76, 28.07], [5.52, 3.68, 27.74], [4.13, 0.8, 25.95], [2.16, 0.94, 26.69]], "largest_force_eV_per_A": 0.067}, "notes_on_the_results": {"warnings": ["The slab of SiC₂N₄ carries a field, by which its levels are put 0.22 eV higher at the interface than in its middle. The values are less sure for that.", "Alone, the slab of SiC₂N₄ has states deep in its gap, as a face that isn't fully reconstructed does. Its bare levels, the dipole and the work may therefore be far from a real surface's, and so may the line-up where the crystals hardly bond.", "Cu₂HgGeS₄'s bare levels, and so the dipole, are those of its partly filled plane, and may be far from a real surface's. So may the line-up, where the crystals hardly bond.", "The joined cell has rearranged, moving an atom of N in SiC₂N₄ by 3.7 Å, and another search could end elsewhere.", "Alone, the slab of SiC₂N₄ has rearranged, moving an atom of N by 3.6 Å. Its bare levels are that slab's, and the work is measured against it.", "In the joined cell, through much of the slab of SiC₂N₄, some distances between neighbours have changed by about 0.8 Å beyond any strain, so it may no longer have the structure that is named."]}, "run_times": ["structure search with the learned potential PET-MAD and D3 (256 atoms): 984 s on 16 vCPUs (AMD EPYC).", "r²SCAN+rVV10 potentials and edges of a bulk crystal in our DFT code, 2 runs (8 to 14 atoms): 5 to 6 s each on 16 vCPUs (AMD EPYC).", "HSE06 band edges of a bulk crystal in our DFT code, 2 runs (8 to 14 atoms): 7 to 14 s each on 16 vCPUs (AMD EPYC).", "r²SCAN+rVV10 relaxation of a slab in our DFT code (256 atoms): 1,874 s on 60 vCPUs (Intel Xeon).", "r²SCAN+rVV10 single point of a slab in our DFT code (256 atoms): 393 s on 60 vCPUs (AMD EPYC).", "r²SCAN+rVV10 relaxation of a slab in our DFT code, 3 runs (112 to 144 atoms): 205 to 814 s each on 16 vCPUs (Intel Xeon).", "r²SCAN+rVV10 single point of a slab in our DFT code, 2 runs (112 to 144 atoms): 175 to 239 s each on 16 vCPUs (Intel Xeon)."]}